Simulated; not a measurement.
{"formula": "Li2GdIO6", "space_group": "R-3", "property": "magnetic ground state among collinear orders", "method": {"name": "r²SCAN", "program": "dft", "known_error": "On compounds whose moments are Gd's in our tests, it told rightly whether a magnet has a net moment or is an antiferromagnet in 74 of 88, and gave a net moment to 14 of the 68 antiferromagnets. Its competing phases and elements may have used any of our builds. Put on one zero, their energies agreed within 0.13 meV per atom in nine of ten, but about one magnetic run in fifty ended in another state."}, "notes": ["The moments are spins alone, and a site's is that within a sphere whose radius is about 0.4 of its atom's shortest bond.", "The values with spin–orbit coupling rest on a further run, with no atom moved and the spins started along c. All the others leave it out.", "The gap in r²SCAN is typically 20 to 30% too narrow, by our tests."], "caution": "Some of these results are doubtful; see the notes after them.", "values": {"magnetic_order": "ferromagnetic", "kind_of_order_is_decided_in_this_method": false, "net_moment_μB_per_formula_unit": 7.0, "magnetisation_T": 0.69, "site_moments_μB": {"Gd": 6.86}, "with_spin_orbit": {"sizes_of_spin_moments_μB": {"Gd": 6.83}, "net_spin_moment_μB_per_formula_unit": 6.97}, "without_it_on_the_same_k_points": {"sizes_of_spin_moments_μB": {"Gd": 6.86}, "net_spin_moment_μB_per_formula_unit": 7.0}, "list_of_orders": [{"order": "spins opposed in none of the Gd–Gd pairs at 5.15 Å and all at 5.94 Å", "energy_meV_per_magnetic_atom": -0.1}, {"order": "spins opposed in 2/3 of the Gd–Gd pairs at 5.15 Å and 2/3 at 5.94 Å", "energy_meV_per_magnetic_atom": -0.1}, {"order": "spins opposed in 2/3 of the Gd–Gd pairs at 5.15 Å and 1/3 at 5.94 Å", "energy_meV_per_magnetic_atom": -0.1}, {"order": "parallel spins", "energy_meV_per_magnetic_atom": 0}]}, "structure": {"cell": {"a": 5.149, "c": 15.444}, "sites": [["Li", "6c", 0, 0, 0.1975], ["Gd", "3a", 0, 0, 0], ["I", "3b", 0, 0, 0.5], ["O", "18f", 0.0175, 0.3087, 0.569]], "relaxed_in": "r²SCAN", "starting_structure": "a guess, made by putting other elements into another crystal's structure, and relaxing or resizing it with learned potentials"}, "ground_state": {"method": "r²SCAN", "program": "dft", "energy_above_hull_meV_per_atom": 0}, "notes_on_the_results": {"notes": ["By their coarse meshes of k-points, the list's energies can be several meV off.", "The lowest orders that were compared lie within 1 meV per magnetic atom of each other, so in this method the crystal would order only below about 10 K, if at all, unless other pairs of spins couple more strongly.", "The magnetic order is undecided, since the lowest states are too close to rank with confidence. One of them has opposed spins and no net moment, and the values are for another.", "No state is clearly lower than this one, of those found from four collinear starts. The list's distances and energies, per Gd, are from rougher runs with fewer k-points, on the structure relaxed from parallel spins. With the full k-points, and relaxed only where that promised a gain, the best other state lies 0.1 meV per Gd lower. That is so slight that parallel spins are shown by convention. The gap depends on the order: in r²SCAN and on the same k-points, another state, with opposed spins and no net moment, has a gap that is 0.16 eV wider."]}}